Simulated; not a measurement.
{"series": "Diffusion of Fe along the Σ5 (210)[001] symmetric tilt boundary of metals", "what_changes": "the host", "about": "These values are gathered from the members' own records, and the series may have further members that aren't given here. A pair of members is compared in the methods that have both. The methods disagree on it if two put it in opposite orders, each by more than any stated margin, and it's otherwise too close to tell if one is within that margin. Signs are counted likewise. A percentage is null where the mean size is within the margin. Agreement between methods doesn't show that they're right.", "quantities": [{"quantity": "activation energy in the easiest direction, in eV"}, {"quantity": "segregation energy of the lowest state, in eV (negative where it's bound)", "methods_and_checks": ["r²SCAN forms and saddles in the DFT code, from a learned potential's search, with the other methods as single points on those structures, scaled to their own lattices. They're at 0 K, with one defect in a small periodic cell. Each activation energy counts from the lowest state in its own cell, so a boundary that binds the mover can have a higher one than the crystal and still carry more. H, B, C, N and O were made to travel only as interstitials. This sort missed its lab check, of activation energies in metals. Differences between guests in one metal were off by 0.41 eV, or 148% of their measured size. Differences between metals' self-diffusion were off by 0.50 eV, or 54% of their measured size. Most guests' measurements are of the triple product, which includes segregation, and were compared with the route's top over the guest in the perfect crystal. The median of three of our higher-energy boundaries stood for a polycrystal. Each was taken in its easiest direction, though a real polycrystal needs the harder ones too."], "agreement": {"margin": 0.05, "PBEsol against r²SCAN": {"on_each_pair's_order": {"agree": 5, "disagree": 1}, "mean_difference": -0.223, "mean_absolute_difference_as_percent_of_the_mean_size": 62.7}, "RPBE against r²SCAN": {"on_each_pair's_order": {"agree": 5, "disagree": 1}, "mean_difference": -0.0875, "mean_absolute_difference_as_percent_of_the_mean_size": 33.5}}}, {"quantity": "activation energy in the easiest direction less the perfect crystal's, in eV"}, {"quantity": "activation energy of that mover's dilute flux in the easiest direction less the perfect crystal's, in eV (with the segregation energy counted)"}]}